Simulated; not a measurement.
{"material": "F-43m ZnSe(110) on P-4m2 AlInP₂(100) [zincblende (110)]", "family": "junctions of semiconductors and insulators", "design": {"substrate": "AlInP2", "film": "ZnSe", "fit": 1}, "method": "One abrupt interface between two stoichiometric slabs in vacuum, at 0 K, with the film strained to the substrate. Indices are on the axes of each space group's standard setting. Each crystal was relaxed beforehand in r²SCAN+rVV10 in VASP. The learned potential PET-MAD ranked its faces and endings, and with D3 chose the arrangement, and but for magnetic metals and some other magnets set the film's thinning and inner displacements and each slab's far face, which DFT holds as they are. r²SCAN+rVV10 in our DFT code (PAW, 480 eV, dipole correction) relaxed up to 6 Å on each side of the interface, and the same atoms of each slab alone, for up to three pairs of endings. The values are those of the pair with the highest work of separation less the cost of its two cuts, which is the potential's less what the bare slabs gain in DFT. Band edges are those of the unstrained bulk crystals in HSE06, plus any spin–orbit shift from r²SCAN in VASP, lined up by the atoms' potentials in each slab's middle, and followed to the interface along any field there.", "check_against_measurements": {"summary": "The valence offsets were compared with published measurements on 103 pairs, whatever face was measured, and the conduction offsets on 40, many of them derived from measured gaps. They were 0.91 and 0.93 eV off (root mean square). Half of the valence offsets were within 0.38 eV, but 19 missed by over 1 eV, and the worst by 3.9 eV. Sorted afterwards, those with a face that is said to be made neutral by a partly filled plane, or with a warning of a field, did no better than predicting no change, and those with a gap of over 6 eV were about 1.2 eV off. The work and the dipole are unchecked. About a fifth of the library was added after this comparison: most of its magnets, ordered alloys and semimetals, every crystal of over 24 atoms, and those with Pr, Nd or a noble gas.", "properties": {"valence offset": {"bar": "missed, with a mean error in a change of 0.92 eV, against a bar of 0.35 and 1.76 for predicting no change", "least_change_taken_as_resolved": "0.95 eV"}, "conduction offset": {"bar": "missed, with a mean error in a change of 0.70 eV, against a bar of 0.35 and 1.42 for predicting no change", "least_change_taken_as_resolved": "0.95 eV"}}}, "known_limit": "Our DFT code often warns that a k-mesh, which is shifted off Γ, lacks the crystal's symmetry. For 107 bulk crystals with that warning, the HSE06 gaps were within 0.1 eV of VASP's. Its effect on the slabs is untested.", "warnings": ["Under this face, AlInP₂'s ordered cell has planes with unlike shares of In and Al, where a random alloy's are alike. So its bare levels and the values belong to this ordering and ending, and needn't be the alloy's.", "AlInP₂ is a small ordered cell, which stands for a crystal whose mixed atoms are usually disordered. Its gap and band edges may differ from a random one's by a few tenths of an eV.", "Nothing tests how far the two crystals would react in time, or whether this interface could be grown. Other faces, endings or oxygen contents can give very different values."], "substrate": {"formula": "AlInP2", "space_group": "P-4m2", "lattice_lengths_A": [4.0, 4.0, 5.688], "face": "(100)", "cells_in_the_ending": 1, "outer_planes_before_relaxing": "AlP, InP at 2.0 Å", "on_the_relaxed_bare_face": "each element's outermost atom lies at a depth of 0.0 Å for P, 0.7 Å for Al and 2.1 Å for In", "hse06_gap_eV": 2.19, "r2scan_rvv10_gap_without_spin_orbit_coupling_eV": 1.84, "spin_orbit_coupling_included": true, "bare_ionisation_energy_eV": 5.96, "bare_electron_affinity_eV": 3.77}, "film": {"formula": "ZnSe", "space_group": "F-43m", "lattice_lengths_A": [5.645, 5.645, 5.645], "face": "(110)", "cells_in_the_ending": 1, "outer_planes_before_relaxing": "ZnSe, ZnSe at 2.0 Å", "on_the_relaxed_bare_face": "each element's outermost atom lies at a depth of 0.0 Å for Se and 0.6 Å for Zn", "note": "The lattice lengths are the unstrained crystal's, and the bare levels the strained film's.", "hse06_gap_eV": 2.34, "r2scan_rvv10_gap_without_spin_orbit_coupling_eV": 1.87, "spin_orbit_coupling_included": true, "bare_ionisation_energy_eV": 6.17, "bare_electron_affinity_eV": 3.83}, "fit": "1 cell of ZnSe(110) on 1 of AlInP₂(100), with [1-10] along [010], in 22.7 Å² and 40 atoms; the film is strained by +0.8% and +0.2% in the plane and −0.3% along its normal", "values": {"valence_offset_eV": -0.36, "conduction_offset_eV": -0.2, "work_of_separation_J_per_m2": 1.65, "shortest_distance_across_A": 2.32, "interface_dipole_eV": -0.15, "alignment": "staggered (type II), with the lower conduction edge in ZnSe and the higher valence edge in AlInP₂"}, "standard_errors": {}, "definitions": {"valence_offset_eV": "The film's valence edge less the substrate's.", "conduction_offset_eV": "The film's conduction edge less the substrate's.", "work_of_separation_J_per_m2": "The energy to part the interface into two relaxed slabs, with the film still strained.", "shortest_distance_across_A": "The shortest distance between an atom of the substrate and one of the film.", "interface_dipole_eV": "How far joining raises the film's levels against the substrate's, from where a common vacuum level puts them."}, "search": ["the learned potential PET-MAD, with D3's dispersion, relaxed 32 placings of 2 pairs of endings, and has a work of separation of 1.65 J/m² for this one", "AlInP₂ ends, before relaxing and in one cell of its face, in AlP, InP at 2.0 Å", "ZnSe ends, before relaxing and in one cell of its face, in ZnSe, ZnSe at 2.0 Å", "AlInP₂'s indices are on its ordered cell's axes, and its (100) is the (110) face of its parent zincblende"], "other_endings": ["in the same DFT with AlInP₂ ending in InP, AlP at 2.0 Å, which ranks 0.22 J/m² behind: valence offset −0.26 eV, conduction offset −0.11 eV, dipole +0.13 eV and work of separation 1.43 J/m², with a bare ionisation energy of 5.78 eV for AlInP₂ and Zn–P nearest across (its joined cell's furthest atom, of Se, moved 0.11 Å)"], "bonding": "shortest distance across 2.32 Å (Zn–P, the film's atom first); contacts within 1.17 times their covalent radii and 0.7 Å of both atoms' shortest: Zn–P 4.4 per nm² at 2.32 Å, Se–Al 4.4 per nm² at 2.46 Å", "structure": {"cell_A": [[4.0, 0.0, 0.0], [0.0, 5.688, 0.0], [0.0, 0.0, 51.2]], "symbols": "In P Al P In P Al P In P Al P In P Al P In P Al P Zn Se Zn Se Zn Se Zn Se Zn Se Zn Se Zn Se Zn Se Zn Se Zn Se", "substrate_atoms": 20, "positions_from_the_learned_potential_A": [[3.99, 5.27, 7.14], [1.99, 3.94, 6.56], [2.0, 2.82, 8.65], [4.0, 1.53, 8.69], [0.0, 5.67, 10.73], [2.0, 4.11, 10.69], [2.0, 2.84, 12.7], [0.0, 1.55, 12.7], [0.0, 0.0, 14.7], [2.0, 4.14, 14.7], [2.0, 2.84, 16.7], [0.0, 1.55, 16.7], [0.0, 0.0, 18.7], [2.0, 4.14, 18.7], [2.0, 2.84, 20.69], [4.0, 1.55, 20.71], [0.0, 0.01, 22.72], [2.0, 4.14, 22.67], [2.0, 2.8, 24.62], [4.0, 1.52, 24.75], [2.0, 2.4, 44.02], [0.0, 1.27, 44.64], [0.01, 5.67, 42.58], [2.01, 4.24, 42.49], [2.01, 2.8, 40.5], [0.01, 1.38, 40.54], [0.01, 5.66, 38.54], [2.0, 4.24, 38.54], [2.0, 2.81, 36.55], [0.0, 1.4, 36.55], [0.01, 5.66, 34.56], [2.0, 4.24, 34.56], [2.0, 2.81, 32.57], [0.0, 1.4, 32.57], [0.0, 5.65, 30.6], [2.0, 4.24, 30.57], [2.0, 2.8, 28.6], [0.0, 1.39, 28.62], [0.0, 0.06, 26.56], [2.0, 4.26, 26.59]], "relaxed_positions_A": [[3.99, 5.27, 7.14], [1.99, 3.94, 6.56], [2.0, 2.82, 8.65], [4.0, 1.53, 8.69], [0.0, 5.67, 10.73], [2.0, 4.11, 10.69], [2.0, 2.84, 12.7], [0.0, 1.55, 12.7], [0.0, 0.0, 14.7], [2.0, 4.14, 14.7], [2.0, 2.84, 16.7], [0.0, 1.55, 16.7], [0.0, 0.0, 18.7], [2.0, 4.14, 18.7], [2.0, 2.84, 20.69], [4.0, 1.54, 20.71], [0.0, 0.01, 22.73], [2.0, 4.15, 22.68], [2.0, 2.8, 24.63], [4.0, 1.52, 24.77], [2.0, 2.4, 44.04], [0.0, 1.27, 44.66], [0.01, 5.66, 42.61], [2.0, 4.24, 42.51], [2.01, 2.8, 40.52], [0.0, 1.38, 40.56], [0.0, 5.65, 38.56], [2.0, 4.24, 38.56], [2.0, 2.81, 36.57], [0.0, 1.39, 36.57], [0.0, 5.65, 34.58], [2.0, 4.24, 34.58], [2.0, 2.81, 32.59], [0.0, 1.39, 32.59], [0.0, 5.65, 30.61], [2.0, 4.23, 30.59], [2.0, 2.8, 28.61], [0.0, 1.39, 28.63], [0.0, 0.06, 26.56], [2.0, 4.26, 26.61]], "largest_force_eV_per_A": 0.018}, "run_times": ["structure search with the learned potential PET-MAD and D3 (40 atoms): 91 s on 16 vCPUs (Intel Xeon).", "r²SCAN+rVV10 potentials and edges of a bulk crystal in our DFT code, 2 runs (2 to 4 atoms): 5 s each on 16 vCPUs (AMD EPYC, Intel Xeon).", "HSE06 band edges of a bulk crystal in our DFT code, 2 runs (2 to 4 atoms): 6 to 7 s each on 16 vCPUs (AMD EPYC).", "r²SCAN+rVV10 relaxation of a slab in our DFT code, 5 runs (20 to 40 atoms): 15 to 50 s each on 16 vCPUs (AMD EPYC).", "r²SCAN+rVV10 single point of a slab in our DFT code, 5 runs (20 to 40 atoms): 9 to 32 s each on 16 vCPUs (AMD EPYC)."]}